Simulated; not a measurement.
{"series": "Adsorption of substituted benzenes on bare monoclinic ZrO₂(-111)", "what_changes": "the substituent", "about": "These values are gathered from the members' own records, and the series may have further members that aren't given here. A pair of members is compared in the methods that have both. The methods disagree on it if two put it in opposite orders, each by more than any stated margin, and it's otherwise too close to tell if one is within that margin. Signs are counted likewise. A percentage is null where the mean size is within the margin. Agreement between methods doesn't show that they're right.", "quantities": [{"quantity": "adsorption energy, in eV", "methods_and_checks": ["Plane-wave PAW DFT, with one adsorbate in a periodic slab's cell. A learned potential proposed the poses, r²SCAN+rVV10 relaxed the best, and the other functionals took its lowest structure, which they relaxed again on metals and left as it was elsewhere, so another form may be lower in them. Each value is for the lowest structure found in which the adsorbate stays whole, counted from the clean slab and the free adsorbate, and is negative for binding. A member that reacted in every start, or in effect in its lowest structure, is missing. Reactions weren't searched for and no barrier was calculated, so a member with no remark on a lower product may be only metastable too. Members can also differ in their cell, as each one's coverage shows, and unlike surfaces in their slab's thickness and in how fully they're ended."], "members": [{"member": "C6H6", "note": "0.8 per nm²; C partly bonded to the surface's Zr at 3.03 Å", "r²SCAN+rVV10": -0.9, "rev-vdW-DF2": -0.72, "RPBE-D3": -0.77, "HSE06-D3": -1.05, "ωB97M-V": -1.0}, {"member": "aniline", "note": "0.8 per nm²; N bonded to the surface's Zr at 2.48 Å, hydrogen-bonded", "r²SCAN+rVV10": -1.69, "rev-vdW-DF2": -1.46, "RPBE-D3": -1.48, "HSE06-D3": -1.84, "ωB97M-V": -1.86}, {"member": "phenol", "note": "0.8 per nm²; O bonded to the surface's Zr at 2.48 Å, hydrogen-bonded; the search also met a lower product of a reaction, at -2.22 eV in r²SCAN+rVV10", "r²SCAN+rVV10": -1.64, "rev-vdW-DF2": -1.39, "RPBE-D3": -1.33, "HSE06-D3": -1.72, "ωB97M-V": -1.73}], "agreement": {"margin": 0.05, "all methods": {"on_each_member's_sign": {"agree": 3, "disagree": 0}, "on_each_pair's_order": {"agree": 2, "disagree": 0, "too_close_to_tell": 1}}, "rev-vdW-DF2 against r²SCAN+rVV10": {"on_each_member's_sign": {"agree": 3, "disagree": 0}, "on_each_pair's_order": {"agree": 2, "disagree": 0, "too_close_to_tell": 1}, "mean_difference": 0.22, "mean_absolute_difference_as_percent_of_the_mean_size": 15.6, "mean_absolute_difference_in_changes_between_members_as_percent_of_their_mean_size": 8.9}, "RPBE-D3 against r²SCAN+rVV10": {"on_each_member's_sign": {"agree": 3, "disagree": 0}, "on_each_pair's_order": {"agree": 2, "disagree": 0, "too_close_to_tell": 1}, "mean_difference": 0.217, "mean_absolute_difference_as_percent_of_the_mean_size": 15.4, "mean_absolute_difference_in_changes_between_members_as_percent_of_their_mean_size": 22.8}, "HSE06-D3 against r²SCAN+rVV10": {"on_each_member's_sign": {"agree": 3, "disagree": 0}, "on_each_pair's_order": {"agree": 2, "disagree": 0, "too_close_to_tell": 1}, "mean_difference": -0.127, "mean_absolute_difference_as_percent_of_the_mean_size": 9.0, "mean_absolute_difference_in_changes_between_members_as_percent_of_their_mean_size": 8.9}, "ωB97M-V against r²SCAN+rVV10": {"on_each_member's_sign": {"agree": 3, "disagree": 0}, "on_each_pair's_order": {"agree": 2, "disagree": 0, "too_close_to_tell": 1}, "mean_difference": -0.12, "mean_absolute_difference_as_percent_of_the_mean_size": 8.5, "mean_absolute_difference_in_changes_between_members_as_percent_of_their_mean_size": 10.1}}}]}